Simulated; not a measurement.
{"material": "I-42d AgInTe₂(110) on P6₃/mmc MoTe₂(0001)", "family": "junctions of semiconductors and insulators", "design": {"substrate": "MoTe2", "film": "AgInTe2", "fit": 1}, "method": "One abrupt interface between two stoichiometric slabs in vacuum, at 0 K, with the film strained to the substrate. Indices are on the axes of each space group's standard setting. Each crystal was relaxed beforehand in r²SCAN+rVV10 in VASP. The learned potential PET-MAD ranked its faces and endings, and with D3 chose the arrangement, and but for magnetic metals and some other magnets set the film's thinning and inner displacements and each slab's far face, which DFT holds as they are. r²SCAN+rVV10 in our DFT code (PAW, 480 eV, dipole correction) relaxed up to 6 Å on each side of the interface, and the same atoms of each slab alone, for up to three pairs of endings. The values are those of the pair with the highest work of separation less the cost of its two cuts, which is the potential's less what the bare slabs gain in DFT. Band edges are those of the unstrained bulk crystals in HSE06, plus any spin–orbit shift from r²SCAN in VASP, lined up by the atoms' potentials in each slab's middle, and followed to the interface along any field there.", "check_against_measurements": {"summary": "The valence offsets were compared with published measurements on 103 pairs, whatever face was measured, and the conduction offsets on 40, many of them derived from measured gaps. They were 0.91 and 0.93 eV off (root mean square). Half of the valence offsets were within 0.38 eV, but 19 missed by over 1 eV, and the worst by 3.9 eV. Sorted afterwards, those with a face that is said to be made neutral by a partly filled plane, or with a warning of a field, did no better than predicting no change, and those with a gap of over 6 eV were about 1.2 eV off. The work and the dipole are unchecked. About a fifth of the library was added after this comparison: most of its magnets, ordered alloys and semimetals, every crystal of over 24 atoms, and those with Pr, Nd or a noble gas.", "properties": {"valence offset": {"bar": "missed, with a mean error in a change of 0.92 eV, against a bar of 0.35 and 1.76 for predicting no change", "least_change_taken_as_resolved": "0.95 eV"}, "conduction offset": {"bar": "missed, with a mean error in a change of 0.70 eV, against a bar of 0.35 and 1.42 for predicting no change", "least_change_taken_as_resolved": "0.95 eV"}}}, "known_limit": "Our DFT code often warns that a k-mesh, which is shifted off Γ, lacks the crystal's symmetry. For 107 bulk crystals with that warning, the HSE06 gaps were within 0.1 eV of VASP's. Its effect on the slabs is untested.", "warnings": ["Nothing tests how far the two crystals would react in time, or whether this interface could be grown. Other faces, endings or oxygen contents can give very different values."], "substrate": {"formula": "MoTe2", "space_group": "P6_3/mmc", "lattice_lengths_A": [3.546, 3.546, 14.239], "face": "(0001)", "cells_in_the_ending": 1, "outer_planes_before_relaxing": "Te, Mo at 1.8 Å", "on_the_relaxed_bare_face": "each element's outermost atom lies at a depth of 0.0 Å for Te and 1.8 Å for Mo", "hse06_gap_eV": 1.21, "r2scan_rvv10_gap_without_spin_orbit_coupling_eV": 0.9, "spin_orbit_coupling_included": true, "bare_ionisation_energy_eV": 5.14, "bare_electron_affinity_eV": 3.93}, "film": {"formula": "AgInTe2", "space_group": "I-42d", "lattice_lengths_A": [6.496, 6.496, 12.691], "face": "(110)", "cells_in_the_ending": 1, "outer_planes_before_relaxing": "AgInTe₂, AgInTe₂ at 2.3 Å", "on_the_relaxed_bare_face": "each element's outermost atom lies at a depth of 0.0 Å for Te, 1.1 Å for In and 1.2 Å for Ag", "note": "The lattice lengths are the unstrained crystal's, and the bare levels the strained film's.", "hse06_gap_eV": 0.8, "r2scan_rvv10_gap_without_spin_orbit_coupling_eV": 0.55, "spin_orbit_coupling_included": true, "bare_ionisation_energy_eV": 5.25, "bare_electron_affinity_eV": 4.46}, "fit": "2 cells of AgInTe₂(110) on 11 of MoTe₂(0001), with [1-10] along [5-4-10], in 119.8 Å² and 212 atoms; the film is strained by +4.1% and −1.4% in the plane and −1.1% along its normal", "values": {"valence_offset_eV": -0.11, "conduction_offset_eV": -0.52, "work_of_separation_J_per_m2": 0.21, "shortest_distance_across_A": 3.59, "interface_dipole_eV": 0.01, "alignment": "between types I and II, as the two valence edges are nearly level"}, "standard_errors": {}, "definitions": {"valence_offset_eV": "The film's valence edge less the substrate's.", "conduction_offset_eV": "The film's conduction edge less the substrate's.", "work_of_separation_J_per_m2": "The energy to part the interface into two relaxed slabs, with the film still strained.", "shortest_distance_across_A": "The shortest distance between an atom of the substrate and one of the film.", "interface_dipole_eV": "How far joining raises the film's levels against the substrate's, from where a common vacuum level puts them."}, "search": ["the learned potential PET-MAD, with D3's dispersion, relaxed 32 placings, and has a work of separation of 0.24 J/m² for this one", "MoTe₂ ends, before relaxing and in one cell of its face, in Te, Mo at 1.8 Å", "AgInTe₂ ends, before relaxing and in one cell of its face, in AgInTe₂, AgInTe₂ at 2.3 Å"], "other_endings": [], "bonding": "shortest distance across 3.59 Å (Te–Te, the film's atom first); contacts within 1.17 times their covalent radii and 0.7 Å of both atoms' shortest: none", "structure": {"cell_A": [[-1.773, 9.212, 0.0], [-12.41, -3.071, 0.0], [0.0, 0.0, 64.0]], "symbols": "Te Mo Te Te Mo Te Te Mo Te Te Mo Te Te Mo Te Te Mo Te Te Mo Te Te Mo Te Te Mo Te Te Mo Te Te Mo Te Te Mo Te Te Mo Te Te Mo Te Te Mo Te Te Mo Te Te Mo Te Te Mo Te Te Mo Te Te Mo Te Te Mo Te Te Mo Te Te Mo Te Te Mo Te Te Mo Te Te Mo Te Te Mo Te Te Mo Te Te Mo Te Te Mo Te Te Mo Te Te Mo Te Te Mo Te Te Mo Te Te Mo Te Te Mo Te Te Mo Te Te Mo Te Te Mo Te Te Mo Te Te Mo Te Te Mo Te Te Mo Te Te Mo Te Te Ag In Te Te Ag In Te Te Ag In Te Te Ag In Te Te Ag In Te Te Ag In Te Te Ag In Te Te Ag In Te Te Ag In Te Te Ag In Te Te Ag In Te Te Ag In Te Te Ag In Te Te Ag In Te Te Ag In Te Te Ag In Te Te Ag In Te Te Ag In Te Te Ag In Te Te Ag In Te", "substrate_atoms": 132, "positions_from_the_learned_potential_A": [[-8.87, 1.02, 7.33], [-10.64, 2.05, 9.12], [-8.87, 1.02, 10.91], [-10.64, 2.05, 14.39], [-8.86, 1.02, 16.18], [-10.64, 2.05, 17.98], [-8.86, 1.02, 21.51], [-10.64, 2.05, 23.3], [-8.86, 1.02, 25.1], [-10.63, 2.04, 28.58], [-8.86, 1.03, 30.38], [-10.63, 2.05, 32.18], [-10.64, 4.09, 7.33], [-12.42, 5.12, 9.12], [-10.64, 4.09, 10.91], [-12.41, 5.12, 14.39], [-10.64, 4.09, 16.18], [-12.41, 5.12, 17.98], [-10.64, 4.09, 21.51], [-12.41, 5.12, 23.3], [-10.64, 4.09, 25.1], [-12.4, 5.13, 28.57], [-10.64, 4.09, 30.37], [-12.4, 5.12, 32.17], [-5.32, 1.02, 7.33], [-7.1, 2.05, 9.12], [-5.32, 1.02, 10.91], [-7.09, 2.05, 14.39], [-5.32, 1.02, 16.18], [-7.09, 2.05, 17.98], [-5.32, 1.02, 21.51], [-7.09, 2.05, 23.3], [-5.32, 1.02, 25.1], [-7.08, 2.05, 28.57], [-5.3, 1.03, 30.36], [-7.07, 2.06, 32.14], [-7.1, 4.09, 7.33], [-8.87, 5.12, 9.12], [-7.1, 4.09, 10.91], [-8.86, 5.12, 14.39], [-7.09, 4.09, 16.18], [-8.86, 5.12, 17.98], [-7.09, 4.09, 21.51], [-8.86, 5.12, 23.3], [-7.09, 4.09, 25.1], [-8.86, 5.12, 28.58], [-7.07, 4.1, 30.36], [-8.86, 5.09, 32.13], [-8.87, 7.17, 7.33], [-8.87, -1.02, 9.12], [-8.87, 7.16, 10.91], [-8.86, -1.02, 14.39], [-8.86, 7.17, 16.18], [-8.86, -1.02, 17.98], [-8.86, 7.17, 21.51], [-8.86, -1.02, 23.3], [-8.86, 7.17, 25.1], [-8.85, -1.02, 28.58], [-8.85, 7.17, 30.38], [-8.85, -1.02, 32.18], [-1.78, 1.02, 7.33], [-3.55, 2.05, 9.12], [-1.78, 1.02, 10.91], [-3.55, 2.05, 14.39], [-1.77, 1.02, 16.18], [-3.55, 2.05, 17.98], [-1.77, 1.02, 21.51], [-3.55, 2.05, 23.3], [-1.77, 1.02, 25.1], [-3.53, 2.06, 28.57], [-1.76, 1.04, 30.36], [-3.54, 2.06, 32.16], [-3.55, 4.09, 7.33], [-5.33, 5.12, 9.12], [-3.55, 4.09, 10.91], [-5.32, 5.12, 14.39], [-3.55, 4.09, 16.18], [-5.32, 5.12, 17.98], [-3.55, 4.09, 21.51], [-5.32, 5.12, 23.3], [-3.55, 4.09, 25.1], [-5.3, 5.13, 28.57], [-3.54, 4.11, 30.38], [-5.31, 5.13, 32.18], [-5.32, 7.17, 7.33], [-5.33, -1.02, 9.12], [-5.32, 7.16, 10.91], [-5.32, -1.02, 14.39], [-5.32, 7.17, 16.18], [-5.32, -1.02, 17.98], [-5.32, 7.17, 21.51], [-5.32, -1.02, 23.3], [-5.32, 7.17, 25.1], [-5.31, -1.02, 28.58], [-5.31, 7.17, 30.37], [-5.31, -1.01, 32.17], [-10.64, -2.05, 7.33], [-12.42, -1.02, 9.12], [-10.64, -2.05, 10.91], [-12.41, -1.02, 14.39], [-10.64, -2.05, 16.18], [-12.41, -1.02, 17.98], [-10.64, -2.05, 21.51], [-12.41, -1.02, 23.3], [-10.64, -2.05, 25.1], [-12.39, -1.02, 28.58], [-10.62, -2.05, 30.37], [-12.39, -1.03, 32.16], [-12.42, 1.02, 7.33], [-1.78, 5.12, 9.12], [-12.42, 1.02, 10.91], [-1.77, 5.12, 14.39], [-12.41, 1.02, 16.18], [-1.77, 5.12, 17.98], [-12.41, 1.02, 21.51], [-1.77, 5.12, 23.3], [-12.41, 1.02, 25.1], [-1.76, 5.13, 28.59], [-12.4, 1.03, 30.38], [-1.77, 5.14, 32.16], [-1.78, 7.17, 7.33], [-3.55, 8.19, 9.12], [-1.78, 7.16, 10.91], [-3.55, 8.19, 14.39], [-1.77, 7.17, 16.18], [-3.55, 8.19, 17.98], [-1.77, 7.17, 21.51], [-3.55, 8.19, 23.3], [-1.77, 7.17, 25.1], [-3.54, 8.2, 28.57], [-1.76, 7.18, 30.37], [-3.54, 8.21, 32.15], [-11.32, 3.27, 56.19], [-3.64, 2.9, 55.45], [-4.39, 7.22, 55.56], [-5.11, 4.86, 56.67], [-1.36, 3.2, 53.93], [-11.56, -1.73, 54.19], [-12.86, 2.81, 53.89], [-2.31, 7.98, 53.89], [-5.01, 4.76, 51.7], [-3.92, 7.35, 51.67], [-10.1, 5.85, 51.69], [-11.19, 3.22, 51.65], [-2.32, 7.82, 49.43], [-12.78, 2.74, 49.41], [-11.88, -1.83, 49.39], [-1.46, 3.23, 49.38], [-11.21, 3.23, 47.15], [-10.12, 5.82, 47.13], [-3.9, 7.39, 47.14], [-4.98, 4.75, 47.11], [-1.43, 3.21, 44.89], [-11.9, -1.86, 44.86], [-12.76, 2.78, 44.85], [-2.35, 7.83, 44.84], [-5.01, 4.76, 42.61], [-3.92, 7.35, 42.58], [-10.1, 5.85, 42.6], [-11.19, 3.22, 42.56], [-2.32, 7.82, 40.34], [-12.78, 2.74, 40.32], [-11.88, -1.83, 40.3], [-1.46, 3.23, 40.29], [-11.18, 3.35, 38.08], [-9.85, 5.92, 37.85], [-3.98, 7.42, 38.1], [-4.96, 4.76, 38.03], [-1.55, 3.18, 35.42], [-12.41, -1.93, 36.4], [-13.22, 2.51, 36.41], [-2.46, 7.72, 35.74], [-4.23, 0.2, 56.19], [-10.73, 5.97, 55.45], [-9.71, 1.08, 55.56], [-10.42, -1.28, 56.67], [-8.45, 6.27, 53.93], [-6.24, 4.41, 54.19], [-5.76, -0.26, 53.89], [-7.62, 1.84, 53.89], [-10.33, -1.38, 51.7], [-9.24, 1.21, 51.67], [-3.01, 2.78, 51.69], [-4.1, 0.14, 51.65], [-7.64, 1.68, 49.43], [-5.69, -0.33, 49.41], [-6.56, 4.31, 49.39], [-8.55, 6.3, 49.38], [-4.12, 0.16, 47.15], [-3.03, 2.75, 47.13], [-9.22, 1.25, 47.14], [-10.3, -1.39, 47.11], [-8.53, 6.28, 44.89], [-6.58, 4.28, 44.86], [-5.67, -0.29, 44.85], [-7.67, 1.69, 44.84], [-10.33, -1.38, 42.61], [-9.24, 1.21, 42.58], [-3.01, 2.78, 42.6], [-4.1, 0.14, 42.56], [-7.64, 1.68, 40.34], [-5.69, -0.33, 40.32], [-6.56, 4.31, 40.3], [-8.55, 6.3, 40.29], [-4.06, 0.32, 38.09], [-2.79, 2.93, 37.86], [-9.31, 1.26, 38.11], [-10.25, -1.41, 38.04], [-8.66, 6.41, 35.42], [-7.17, 4.35, 36.41], [-6.13, -0.41, 36.42], [-7.82, 1.69, 35.77]], "relaxed_positions_A": [[-8.87, 1.02, 7.33], [-10.64, 2.05, 9.12], [-8.87, 1.02, 10.91], [-10.64, 2.05, 14.39], [-8.86, 1.02, 16.18], [-10.64, 2.05, 17.98], [-8.86, 1.02, 21.51], [-10.64, 2.05, 23.3], [-8.86, 1.02, 25.1], [-10.63, 2.04, 28.58], [-8.86, 1.03, 30.38], [-10.63, 2.05, 32.18], [-10.64, 4.09, 7.33], [-12.42, 5.12, 9.12], [-10.64, 4.09, 10.91], [-12.41, 5.12, 14.39], [-10.64, 4.09, 16.18], [-12.41, 5.12, 17.98], [-10.64, 4.09, 21.51], [-12.41, 5.12, 23.3], [-10.64, 4.09, 25.1], [-12.4, 5.13, 28.57], [-10.64, 4.08, 30.36], [-12.4, 5.12, 32.17], [-5.32, 1.02, 7.33], [-7.1, 2.05, 9.12], [-5.32, 1.02, 10.91], [-7.09, 2.05, 14.39], [-5.32, 1.02, 16.18], [-7.09, 2.05, 17.98], [-5.32, 1.02, 21.51], [-7.09, 2.05, 23.3], [-5.32, 1.02, 25.1], [-7.09, 2.05, 28.57], [-5.3, 1.03, 30.35], [-7.06, 2.06, 32.13], [-7.1, 4.09, 7.33], [-8.87, 5.12, 9.12], [-7.1, 4.09, 10.91], [-8.86, 5.12, 14.39], [-7.09, 4.09, 16.18], [-8.86, 5.12, 17.98], [-7.09, 4.09, 21.51], [-8.86, 5.12, 23.3], [-7.09, 4.09, 25.1], [-8.86, 5.12, 28.58], [-7.07, 4.1, 30.35], [-8.86, 5.09, 32.13], [-8.87, 7.17, 7.33], [-8.87, -1.02, 9.12], [-8.87, 7.16, 10.91], [-8.86, -1.02, 14.39], [-8.86, 7.17, 16.18], [-8.86, -1.02, 17.98], [-8.86, 7.17, 21.51], [-8.86, -1.02, 23.3], [-8.86, 7.17, 25.1], [-8.85, -1.02, 28.58], [-8.86, 7.17, 30.38], [-8.86, -1.02, 32.18], [-1.78, 1.02, 7.33], [-3.55, 2.05, 9.12], [-1.78, 1.02, 10.91], [-3.55, 2.05, 14.39], [-1.77, 1.02, 16.18], [-3.55, 2.05, 17.98], [-1.77, 1.02, 21.51], [-3.55, 2.05, 23.3], [-1.77, 1.02, 25.1], [-3.53, 2.07, 28.57], [-1.77, 1.04, 30.36], [-3.54, 2.05, 32.16], [-3.55, 4.09, 7.33], [-5.33, 5.12, 9.12], [-3.55, 4.09, 10.91], [-5.32, 5.12, 14.39], [-3.55, 4.09, 16.18], [-5.32, 5.12, 17.98], [-3.55, 4.09, 21.51], [-5.32, 5.12, 23.3], [-3.55, 4.09, 25.1], [-5.3, 5.13, 28.57], [-3.54, 4.1, 30.38], [-5.31, 5.13, 32.18], [-5.32, 7.17, 7.33], [-5.33, -1.02, 9.12], [-5.32, 7.16, 10.91], [-5.32, -1.02, 14.39], [-5.32, 7.17, 16.18], [-5.32, -1.02, 17.98], [-5.32, 7.17, 21.51], [-5.32, -1.02, 23.3], [-5.32, 7.17, 25.1], [-5.32, -1.03, 28.57], [-5.32, 7.17, 30.37], [-5.3, -1.01, 32.16], [-10.64, -2.05, 7.33], [-12.42, -1.02, 9.12], [-10.64, -2.05, 10.91], [-12.41, -1.02, 14.39], [-10.64, -2.05, 16.18], [-12.41, -1.02, 17.98], [-10.64, -2.05, 21.51], [-12.41, -1.02, 23.3], [-10.64, -2.05, 25.1], [-12.39, -1.01, 28.58], [-10.62, -2.05, 30.37], [-12.39, -1.03, 32.16], [-12.42, 1.02, 7.33], [-1.78, 5.12, 9.12], [-12.42, 1.02, 10.91], [-1.77, 5.12, 14.39], [-12.41, 1.02, 16.18], [-1.77, 5.12, 17.98], [-12.41, 1.02, 21.51], [-1.77, 5.12, 23.3], [-12.41, 1.02, 25.1], [-1.76, 5.13, 28.59], [-12.4, 1.03, 30.38], [-1.77, 5.15, 32.15], [-1.78, 7.17, 7.33], [-3.55, 8.19, 9.12], [-1.78, 7.16, 10.91], [-3.55, 8.19, 14.39], [-1.77, 7.17, 16.18], [-3.55, 8.19, 17.98], [-1.77, 7.17, 21.51], [-3.55, 8.19, 23.3], [-1.77, 7.17, 25.1], [-3.54, 8.2, 28.57], [-1.77, 7.19, 30.36], [-3.55, 8.21, 32.14], [-11.32, 3.26, 56.21], [-3.64, 2.9, 55.48], [-4.39, 7.22, 55.59], [-5.11, 4.86, 56.7], [-1.36, 3.2, 53.96], [-11.56, -1.73, 54.22], [-12.86, 2.81, 53.92], [-2.31, 7.98, 53.92], [-5.01, 4.76, 51.73], [-3.92, 7.35, 51.7], [-10.11, 5.85, 51.71], [-11.19, 3.21, 51.68], [-2.32, 7.82, 49.46], [-12.78, 2.74, 49.43], [-11.88, -1.83, 49.42], [-1.46, 3.22, 49.41], [-11.21, 3.23, 47.18], [-10.13, 5.81, 47.16], [-3.9, 7.38, 47.17], [-4.98, 4.75, 47.13], [-1.44, 3.21, 44.91], [-11.9, -1.87, 44.89], [-12.77, 2.78, 44.87], [-2.35, 7.83, 44.86], [-5.01, 4.76, 42.64], [-3.92, 7.35, 42.61], [-10.11, 5.85, 42.62], [-11.19, 3.21, 42.59], [-2.32, 7.82, 40.37], [-12.78, 2.74, 40.34], [-11.88, -1.83, 40.33], [-1.46, 3.22, 40.32], [-11.17, 3.35, 38.13], [-9.87, 5.9, 37.88], [-3.97, 7.41, 38.1], [-4.97, 4.75, 38.05], [-1.55, 3.18, 35.49], [-12.41, -1.92, 36.41], [-13.2, 2.52, 36.44], [-2.44, 7.74, 35.77], [-4.23, 0.19, 56.21], [-10.74, 5.97, 55.48], [-9.71, 1.08, 55.59], [-10.43, -1.28, 56.7], [-8.45, 6.27, 53.96], [-6.24, 4.41, 54.22], [-5.77, -0.26, 53.92], [-7.63, 1.84, 53.92], [-10.33, -1.38, 51.73], [-9.24, 1.21, 51.7], [-3.01, 2.78, 51.71], [-4.1, 0.14, 51.68], [-7.64, 1.68, 49.46], [-5.69, -0.33, 49.43], [-6.56, 4.31, 49.42], [-8.55, 6.3, 49.41], [-4.12, 0.15, 47.18], [-3.03, 2.74, 47.16], [-9.22, 1.24, 47.17], [-10.3, -1.39, 47.13], [-8.53, 6.28, 44.91], [-6.58, 4.27, 44.89], [-5.67, -0.3, 44.87], [-7.67, 1.69, 44.86], [-10.33, -1.38, 42.64], [-9.24, 1.21, 42.61], [-3.01, 2.78, 42.62], [-4.1, 0.14, 42.59], [-7.64, 1.68, 40.37], [-5.69, -0.33, 40.34], [-6.56, 4.31, 40.33], [-8.55, 6.3, 40.32], [-4.05, 0.31, 38.14], [-2.82, 2.9, 37.9], [-9.3, 1.25, 38.12], [-10.25, -1.42, 38.07], [-8.67, 6.4, 35.47], [-7.17, 4.33, 36.41], [-6.13, -0.42, 36.47], [-7.82, 1.7, 35.78]], "largest_force_eV_per_A": 0.019}, "run_times": ["structure search with the learned potential PET-MAD and D3 (212 atoms): 274 s on 16 vCPUs (AMD EPYC).", "r²SCAN+rVV10 potentials and edges of a bulk crystal in our DFT code, 2 runs (6 to 8 atoms): 4 to 6 s each on 16 vCPUs (AMD EPYC).", "HSE06 band edges of a bulk crystal in our DFT code, 2 runs (6 to 8 atoms): 16 to 31 s each on 16 vCPUs (AMD EPYC, Intel Xeon).", "r²SCAN+rVV10 relaxation of a slab in our DFT code, 3 runs (80 to 212 atoms): 138 to 869 s each on 16 vCPUs (AMD EPYC, Intel Xeon).", "r²SCAN+rVV10 single point of a slab in our DFT code, 3 runs (80 to 212 atoms): 133 to 486 s each on 16 vCPUs (AMD EPYC, Intel Xeon)."]}